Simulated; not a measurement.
{"series": "Wet etching by F⁻, with 6 further water molecules: Si–OSi(OH)₃, with OH or F on the centre", "what_changes": "the number of F groups on the centre", "about": "These values are gathered from the members' own records, and the series may have further members that aren't given here. A pair of members is compared in the methods that have both. The methods disagree on it if two put it in opposite orders, each by more than any stated margin, and it's otherwise too close to tell if one is within that margin. Signs are counted likewise. A percentage is null where the mean size is within the margin. Agreement between methods doesn't show that they're right.", "quantities": [{"quantity": "the free-energy barrier at 25 °C, in kJ/mol, as the largest rise from the separate reactants, their complex or an intermediate", "methods_and_checks": ["Each cluster is a free molecule, whose name gives the bond that breaks after a dash, or as atoms 1 and 2 of its SMILES, and one step's rate isn't a film's etch rate. The functionals' values are def2-TZVPD single points by PySCF 2.15.1, in SMD water unless another continuum is named, on B3LYP-D4's structures, which a learned potential proposed, and with B3LYP-D4's vibrations. Any CCSD(T) is Psi4 1.11's DLPNO, with MP2's correction to the basis limit and ωB97M-V's solvation. The separate reactants are the cluster alone, and the etchant with its waters, each at 1 mol/L but for water, which is pure. Every method's barrier is along the path whose top is the lowest found by ωB97M-V, though it may start from a minimum beside that path, and every method's highest free energy is on that same path, which needn't be the lowest by the other methods. These calculations missed their check against measurements. ωB97M-V's barriers are 13 kJ/mol (17%) off on average for molecules in water, and order 49 of 53 clearly different pairs rightly, but its differences are about as far off as the measured ones are large. Against films' etch rates it's 27 kJ/mol (30%) off for Si, Ge and their compounds, and 44 (54%) too low for metals' oxides. It orders only 24 of 35 clear pairs of films rightly, and wrongly makes nitride faster than silica in dilute HF, and Ge slower than Si in H₂O₂."], "members": [{"member": "Si(OH)₃–OSi(OH)₃", "note": "Associative.", "ωB97M-V": 53.9, "PBE0-D3(BJ)": 65.7, "r²SCAN-D4": 59.5, "LC-ωPBE-D3(BJ)": 63.9, "ωB97M-V in C-PCM": 61.3}, {"member": "Si(OH)₂F–OSi(OH)₃", "note": "Associative.", "ωB97M-V": 60.2, "PBE0-D3(BJ)": 64.6, "r²SCAN-D4": 57.7, "LC-ωPBE-D3(BJ)": 70.7, "ωB97M-V in C-PCM": 59.3}, {"member": "SiF₃–OSi(OH)₃", "note": "Associative.", "ωB97M-V": 26.8, "PBE0-D3(BJ)": 33.0, "r²SCAN-D4": 28.1, "LC-ωPBE-D3(BJ)": 30.7, "ωB97M-V in C-PCM": 29.1}], "agreement": {"margin": 4.0, "all methods": {"on_each_member's_sign": {"agree": 3, "disagree": 0}, "on_each_pair's_order": {"agree": 2, "disagree": 0, "too_close_to_tell": 1}}, "PBE0-D3(BJ) against ωB97M-V": {"on_each_member's_sign": {"agree": 3, "disagree": 0}, "on_each_pair's_order": {"agree": 2, "disagree": 0, "too_close_to_tell": 1}, "mean_difference": 7.47, "mean_absolute_difference_as_percent_of_the_mean_size": 15.9, "mean_absolute_difference_in_changes_between_members_as_percent_of_their_mean_size": 22.2}, "r²SCAN-D4 against ωB97M-V": {"on_each_member's_sign": {"agree": 3, "disagree": 0}, "on_each_pair's_order": {"agree": 2, "disagree": 0, "too_close_to_tell": 1}, "mean_difference": 1.47, "mean_absolute_difference_as_percent_of_the_mean_size": 6.7, "mean_absolute_difference_in_changes_between_members_as_percent_of_their_mean_size": 24.3}, "LC-ωPBE-D3(BJ) against ωB97M-V": {"on_each_member's_sign": {"agree": 3, "disagree": 0}, "on_each_pair's_order": {"agree": 3, "disagree": 0}, "mean_difference": 8.13, "mean_absolute_difference_as_percent_of_the_mean_size": 17.3, "mean_absolute_difference_in_changes_between_members_as_percent_of_their_mean_size": 19.8}, "ωB97M-V in C-PCM against ωB97M-V": {"on_each_member's_sign": {"agree": 3, "disagree": 0}, "on_each_pair's_order": {"agree": 2, "disagree": 0, "too_close_to_tell": 1}, "mean_difference": 2.93, "mean_absolute_difference_as_percent_of_the_mean_size": 7.5, "mean_absolute_difference_in_changes_between_members_as_percent_of_their_mean_size": 24.9}}}, {"quantity": "the path's highest free energy above the separate reactants at 25 °C, in kJ/mol", "methods_and_checks": ["Each cluster is a free molecule, whose name gives the bond that breaks after a dash, or as atoms 1 and 2 of its SMILES, and one step's rate isn't a film's etch rate. The functionals' values are def2-TZVPD single points by PySCF 2.15.1, in SMD water unless another continuum is named, on B3LYP-D4's structures, which a learned potential proposed, and with B3LYP-D4's vibrations. Any CCSD(T) is Psi4 1.11's DLPNO, with MP2's correction to the basis limit and ωB97M-V's solvation. The separate reactants are the cluster alone, and the etchant with its waters, each at 1 mol/L but for water, which is pure. Every method's barrier is along the path whose top is the lowest found by ωB97M-V, though it may start from a minimum beside that path, and every method's highest free energy is on that same path, which needn't be the lowest by the other methods. These calculations missed their check against measurements. ωB97M-V's barriers are 13 kJ/mol (17%) off on average for molecules in water, and order 49 of 53 clearly different pairs rightly, but its differences are about as far off as the measured ones are large. Against films' etch rates it's 27 kJ/mol (30%) off for Si, Ge and their compounds, and 44 (54%) too low for metals' oxides. It orders only 24 of 35 clear pairs of films rightly, and wrongly makes nitride faster than silica in dilute HF, and Ge slower than Si in H₂O₂."], "members": [{"member": "Si(OH)₃–OSi(OH)₃", "ωB97M-V": 53.3, "PBE0-D3(BJ)": 50.0, "r²SCAN-D4": 41.7, "LC-ωPBE-D3(BJ)": 63.9, "ωB97M-V in C-PCM": 42.2}, {"member": "Si(OH)₂F–OSi(OH)₃", "ωB97M-V": 58.5, "PBE0-D3(BJ)": 53.1, "r²SCAN-D4": 44.7, "LC-ωPBE-D3(BJ)": 70.7, "ωB97M-V in C-PCM": 43.7}, {"member": "SiF₃–OSi(OH)₃", "ωB97M-V": 16.7, "PBE0-D3(BJ)": 16.4, "r²SCAN-D4": 5.7, "LC-ωPBE-D3(BJ)": 24.0, "ωB97M-V in C-PCM": 13.4}], "agreement": {"margin": 4.0, "all methods": {"on_each_member's_sign": {"agree": 3, "disagree": 0}, "on_each_pair's_order": {"agree": 2, "disagree": 0, "too_close_to_tell": 1}}, "PBE0-D3(BJ) against ωB97M-V": {"on_each_member's_sign": {"agree": 3, "disagree": 0}, "on_each_pair's_order": {"agree": 2, "disagree": 0, "too_close_to_tell": 1}, "mean_difference": -3.0, "mean_absolute_difference_as_percent_of_the_mean_size": 7.0, "mean_absolute_difference_in_changes_between_members_as_percent_of_their_mean_size": 12.2}, "r²SCAN-D4 against ωB97M-V": {"on_each_member's_sign": {"agree": 3, "disagree": 0}, "on_each_pair's_order": {"agree": 2, "disagree": 0, "too_close_to_tell": 1}, "mean_difference": -12.1, "mean_absolute_difference_as_percent_of_the_mean_size": 28.3, "mean_absolute_difference_in_changes_between_members_as_percent_of_their_mean_size": 6.7}, "LC-ωPBE-D3(BJ) against ωB97M-V": {"on_each_member's_sign": {"agree": 3, "disagree": 0}, "on_each_pair's_order": {"agree": 3, "disagree": 0}, "mean_difference": 10.0, "mean_absolute_difference_as_percent_of_the_mean_size": 23.4, "mean_absolute_difference_in_changes_between_members_as_percent_of_their_mean_size": 11.7}, "ωB97M-V in C-PCM against ωB97M-V": {"on_each_member's_sign": {"agree": 3, "disagree": 0}, "on_each_pair's_order": {"agree": 2, "disagree": 0, "too_close_to_tell": 1}, "mean_difference": -9.73, "mean_absolute_difference_as_percent_of_the_mean_size": 22.7, "mean_absolute_difference_in_changes_between_members_as_percent_of_their_mean_size": 27.5}}}]}